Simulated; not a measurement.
{"material": "I4₁/a SrAu₂O₄(112) on C2/c Y₂SiO₅(20-1)", "family": "junctions of semiconductors and insulators", "design": {"substrate": "Y2SiO5", "film": "SrAu2O4", "fit": 1}, "method": "One abrupt interface between two stoichiometric slabs in vacuum, at 0 K, with the film strained to the substrate. Indices are on the axes of each space group's standard setting. Each crystal was relaxed beforehand in r²SCAN+rVV10 in VASP. The learned potential PET-MAD ranked its faces and endings, and with D3 chose the arrangement, and but for magnetic metals and some other magnets set the film's thinning and inner displacements and each slab's far face, which DFT holds as they are. r²SCAN+rVV10 in our DFT code (PAW, 480 eV, dipole correction) relaxed up to 6 Å on each side of the interface, and the same atoms of each slab alone, for up to three pairs of endings. The values are those of the pair with the highest work of separation less the cost of its two cuts, which is the potential's less what the bare slabs gain in DFT. Band edges are those of the unstrained bulk crystals in HSE06, plus any spin–orbit shift from r²SCAN in VASP, lined up by the atoms' potentials in each slab's middle, and followed to the interface along any field there.", "check_against_measurements": {"summary": "The valence offsets were compared with published measurements on 103 pairs, whatever face was measured, and the conduction offsets on 40, many of them derived from measured gaps. They were 0.91 and 0.93 eV off (root mean square). Half of the valence offsets were within 0.38 eV, but 19 missed by over 1 eV, and the worst by 3.9 eV. Sorted afterwards, those with a face that is said to be made neutral by a partly filled plane, or with a warning of a field, did no better than predicting no change, and those with a gap of over 6 eV were about 1.2 eV off. The work and the dipole are unchecked. About a fifth of the library was added after this comparison: most of its magnets, ordered alloys and semimetals, every crystal of over 24 atoms, and those with Pr, Nd or a noble gas.", "properties": {"valence offset": {"bar": "missed, with a mean error in a change of 0.92 eV, against a bar of 0.35 and 1.76 for predicting no change", "least_change_taken_as_resolved": "0.95 eV"}, "conduction offset": {"bar": "missed, with a mean error in a change of 0.70 eV, against a bar of 0.35 and 1.42 for predicting no change", "least_change_taken_as_resolved": "0.95 eV"}}}, "known_limit": "Our DFT code often warns that a k-mesh, which is shifted off Γ, lacks the crystal's symmetry. For 107 bulk crystals with that warning, the HSE06 gaps were within 0.1 eV of VASP's. Its effect on the slabs is untested.", "warnings": ["Only those faces of Y₂SiO₅ that have small cells were tried, so it may have one of lower energy.", "Nothing tests how far the two crystals would react in time, or whether this interface could be grown. Other faces, endings or oxygen contents can give very different values."], "caution": "Some of these results are doubtful; see the notes after them.", "substrate": {"formula": "Y2SiO5", "space_group": "C2/c", "lattice_lengths_A": [14.412, 6.704, 10.377], "face": "(20-1)", "cells_in_the_ending": 1, "outer_planes_before_relaxing": "O, YO at 1.0 Å, YSiO₂ at 1.5 Å, O at 1.6 Å", "on_the_relaxed_bare_face": "each element's outermost atom lies at a depth of 0.0 Å for O, 0.9 Å for Y and 1.1 Å for Si", "hse06_gap_eV": 6.56, "r2scan_rvv10_gap_without_spin_orbit_coupling_eV": 5.42, "spin_orbit_coupling_included": true, "bare_ionisation_energy_eV": 7.45, "bare_electron_affinity_eV": 0.89}, "film": {"formula": "SrAu2O4", "space_group": "I4_1/a", "lattice_lengths_A": [6.176, 6.176, 10.201], "face": "(112)", "cells_in_the_ending": 1, "outer_planes_before_relaxing": "AuO, O at 0.5 Å, O at 0.9 Å, Sr₂Au₂O₂ at 1.7 Å (the cut goes through a plane of Au₂O₂, and leaves it partly filled, with AuO)", "on_the_relaxed_bare_face": "each element's outermost atom lies at a depth of 0.0 Å for O, 0.5 Å for Au and 1.6 Å for Sr", "note": "The lattice lengths are the unstrained crystal's, and the bare levels the strained film's.", "hse06_gap_eV": 3.13, "r2scan_rvv10_gap_without_spin_orbit_coupling_eV": 1.93, "spin_orbit_coupling_included": true, "bare_ionisation_energy_eV": 7.6, "bare_electron_affinity_eV": 4.47}, "fit": "2 cells of SrAu₂O₄(112) on 2 of Y₂SiO₅(20-1), with [11-1] along [010], in 119.8 Å² and 360 atoms; the film is strained by +2.3% and −0.2% in the plane and −0.8% along its normal", "values": {"valence_offset_eV": 0.77, "conduction_offset_eV": -2.66, "work_of_separation_J_per_m2": 0.99, "shortest_distance_across_A": 1.97, "interface_dipole_eV": 0.92, "alignment": "straddling (type I), with the lower conduction edge in SrAu₂O₄ and the higher valence edge in SrAu₂O₄"}, "standard_errors": {}, "definitions": {"valence_offset_eV": "The film's valence edge less the substrate's.", "conduction_offset_eV": "The film's conduction edge less the substrate's.", "work_of_separation_J_per_m2": "The energy to part the interface into two relaxed slabs, with the film still strained.", "shortest_distance_across_A": "The shortest distance between an atom of the substrate and one of the film.", "interface_dipole_eV": "How far joining raises the film's levels against the substrate's, from where a common vacuum level puts them."}, "search": ["the learned potential PET-MAD, with D3's dispersion, relaxed 32 placings, and has a work of separation of 1.01 J/m² for this one", "Y₂SiO₅ ends, before relaxing and in one cell of its face, in O, YO at 1.0 Å, YSiO₂ at 1.5 Å, O at 1.6 Å", "SrAu₂O₄ ends, before relaxing and in one cell of its face, in AuO, O at 0.5 Å, O at 0.9 Å, Sr₂Au₂O₂ at 1.7 Å (the cut goes through a plane of Au₂O₂, and leaves it partly filled, with AuO)"], "other_endings": [], "bonding": "shortest distance across 1.97 Å (Au–O, the film's atom first); contacts within 1.17 times their covalent radii and 0.7 Å of both atoms' shortest: Au–O 2.5 per nm² at 1.97–2.14 Å, O–Y 4.2 per nm² at 2.07–2.49 Å, Sr–O 1.7 per nm² at 2.58–2.84 Å", "structure": {"cell_A": [[6.704, 0.0, 0.0], [0.0, 17.875, 0.0], [0.0, 0.0, 56.0]], "symbols": "O O Y O Si Y O O O O Y Si O Y O O O O Y O Si Y O O O O Y Si O Y O O O O Y O Si Y O O O O Y Si O Y O O O O Y O Si Y O O O O Y Si O Y O O O O Y O Si Y O O O O Y Si O Y O O O O Y O Si Y O O O O Y Si O Y O O O O Y O Si Y O O O O Y Si O Y O O O O Y O Si Y O O O O Y Si O Y O O O O Y O Si Y O O O O Y Si O Y O O O O Y O Si Y O O O O Y Si O Y O O O O Y O Si Y O O O O Y Si O Y O O O O Y O Si Y O O O O Y Si O Y O O Au O O O O Sr Sr Au Au O O O O Au Au O O O O Sr Sr Au Au O O O O Au Au O O O O Sr Sr Au Au O O O O Au Au O O O O Sr Sr Au Au O O O O Au Au O O O O Sr Sr Au Au O O O O Au Au O O O O Sr Sr Au Au O O O O Au Au O O O O Sr Sr Au Au O O O O Au Au O O O O Sr Sr Au Au O O O O Au Au O O O O Sr Sr Au Au O O O O Au Au O O O O Sr Sr Au Au O O O O Au Au O O O O Sr Sr Au Au O O O O Au Au O O O O Sr Sr Au Au O O O O Au", "substrate_atoms": 192, "positions_from_the_learned_potential_A": [[3.13, 0.92, 7.52], [0.35, 5.81, 8.07], [4.96, 5.24, 8.46], [4.93, 7.51, 8.48], [2.76, 1.95, 8.67], [0.36, 7.99, 8.65], [2.53, 8.72, 8.9], [3.58, 3.39, 8.55], [3.18, 6.13, 9.49], [3.43, 1.19, 10.0], [5.62, 1.94, 9.54], [3.66, 7.71, 9.47], [1.22, 2.35, 9.15], [1.45, 4.76, 9.63], [5.94, 4.15, 10.01], [0.81, 6.86, 10.63], [4.19, 8.21, 10.91], [6.09, 1.83, 11.57], [1.71, 1.26, 11.72], [1.45, 3.86, 11.9], [0.59, 7.22, 12.18], [5.89, 4.04, 12.24], [3.84, 4.97, 12.35], [6.63, 8.68, 12.45], [3.36, 2.42, 12.8], [6.27, 6.15, 12.83], [4.2, 7.12, 12.92], [2.74, 3.92, 12.93], [1.94, 7.29, 13.13], [5.06, 0.92, 13.32], [0.65, 0.38, 13.53], [5.72, 2.97, 14.19], [2.37, 4.36, 14.44], [4.0, 6.96, 15.11], [1.71, 6.41, 15.32], [5.29, 0.04, 15.51], [6.09, 3.41, 15.7], [0.85, 0.22, 15.72], [2.91, 1.18, 15.81], [0.01, 4.91, 15.84], [6.7, 7.56, 16.34], [0.44, 2.36, 16.37], [2.5, 3.32, 16.46], [3.96, 0.13, 16.47], [4.77, 3.5, 16.67], [4.99, 6.06, 16.86], [2.7, 5.52, 17.07], [4.33, 8.11, 17.73], [4.33, 0.57, 17.98], [2.7, 3.16, 18.65], [4.99, 2.62, 18.85], [4.77, 5.18, 19.05], [3.96, 8.55, 19.24], [2.5, 5.36, 19.26], [0.44, 6.33, 19.34], [6.7, 1.12, 19.38], [0.01, 3.77, 19.88], [2.91, 7.5, 19.91], [0.85, 8.47, 20.0], [6.09, 5.27, 20.01], [5.29, 8.64, 20.21], [1.71, 2.27, 20.4], [4.0, 1.73, 20.61], [2.37, 4.32, 21.27], [5.72, 5.71, 21.52], [0.65, 8.31, 22.19], [5.06, 7.76, 22.39], [1.94, 1.39, 22.59], [2.73, 4.75, 22.79], [4.18, 1.52, 22.84], [6.24, 2.48, 22.92], [3.38, 6.23, 22.95], [3.39, 8.92, 23.4], [3.78, 3.67, 23.43], [5.85, 4.66, 23.49], [0.63, 1.49, 23.63], [1.4, 4.85, 23.72], [1.67, 7.45, 23.95], [6.09, 6.9, 24.09], [3.89, 0.24, 25.03], [1.01, 1.94, 25.1], [5.97, 4.61, 25.63], [1.56, 4.0, 25.94], [1.33, 6.52, 26.16], [3.88, 1.04, 26.45], [5.75, 6.76, 26.23], [3.65, 7.75, 26.3], [3.13, 2.46, 26.6], [3.46, 5.21, 26.73], [6.23, 8.91, 26.57], [0.75, 1.25, 27.59], [2.71, 6.62, 27.01], [5.36, 1.41, 26.92], [5.03, 3.66, 27.34], [0.46, 3.39, 27.64], [2.48, 6.86, 28.61], [6.48, 9.86, 7.52], [3.7, 14.74, 8.07], [1.61, 14.17, 8.46], [1.58, 16.45, 8.48], [6.11, 10.89, 8.67], [3.71, 16.93, 8.65], [5.88, 17.66, 8.9], [0.23, 12.32, 8.55], [6.53, 15.07, 9.49], [0.08, 10.12, 10.0], [2.27, 10.87, 9.54], [0.31, 16.64, 9.47], [4.58, 11.28, 9.15], [4.8, 13.7, 9.63], [2.59, 13.08, 10.01], [4.16, 15.8, 10.63], [0.84, 17.15, 10.91], [2.74, 10.77, 11.57], [5.07, 10.2, 11.72], [4.8, 12.8, 11.9], [3.94, 16.16, 12.18], [2.54, 12.97, 12.24], [0.49, 13.9, 12.35], [3.28, 17.62, 12.45], [0.01, 11.36, 12.8], [2.91, 15.09, 12.83], [0.85, 16.05, 12.92], [6.09, 12.86, 12.93], [5.29, 16.23, 13.13], [1.71, 9.86, 13.32], [4.0, 9.31, 13.53], [2.37, 11.91, 14.19], [5.72, 13.3, 14.44], [0.65, 15.89, 15.11], [5.06, 15.35, 15.32], [1.94, 8.98, 15.51], [2.74, 12.34, 15.7], [4.2, 9.15, 15.72], [6.27, 10.12, 15.81], [3.36, 13.85, 15.84], [3.34, 16.5, 16.34], [3.79, 11.29, 16.37], [5.86, 12.26, 16.46], [0.61, 9.07, 16.47], [1.41, 12.44, 16.67], [1.64, 15.0, 16.86], [6.06, 14.46, 17.07], [0.98, 17.05, 17.73], [0.98, 9.51, 17.98], [6.06, 12.1, 18.65], [1.64, 11.56, 18.85], [1.41, 14.12, 19.05], [0.61, 17.49, 19.24], [5.86, 14.3, 19.26], [3.79, 15.26, 19.34], [3.34, 10.05, 19.38], [3.36, 12.71, 19.88], [6.27, 16.44, 19.91], [4.2, 17.4, 20.0], [2.74, 14.21, 20.01], [1.94, 17.58, 20.21], [5.06, 11.21, 20.4], [0.65, 10.66, 20.61], [5.72, 13.26, 21.27], [2.37, 14.65, 21.52], [4.0, 17.24, 22.19], [1.71, 16.7, 22.39], [5.29, 10.33, 22.59], [6.09, 13.71, 22.77], [0.84, 10.53, 22.8], [2.92, 11.48, 22.9], [6.67, 15.23, 22.73], [6.7, 17.85, 23.53], [0.46, 12.7, 23.45], [2.53, 13.6, 23.65], [3.97, 10.43, 23.56], [4.74, 13.76, 23.7], [5.08, 16.28, 23.9], [2.72, 15.79, 24.13], [1.24, 9.57, 24.79], [4.36, 10.92, 25.05], [2.81, 13.76, 26.01], [5.14, 12.9, 26.06], [6.14, 15.04, 25.47], [0.73, 9.95, 26.28], [2.65, 15.97, 26.24], [0.76, 16.59, 27.21], [0.19, 11.51, 26.36], [0.03, 13.97, 27.67], [3.03, 0.09, 27.57], [4.22, 9.83, 27.03], [6.35, 15.42, 27.04], [1.93, 10.02, 27.39], [1.85, 12.43, 27.66], [4.03, 11.85, 27.68], [4.76, 15.96, 27.2], [3.52, 3.01, 48.17], [4.68, 4.56, 48.48], [5.45, 8.28, 47.8], [0.24, 1.92, 47.62], [2.61, 4.17, 46.87], [3.56, 6.66, 47.07], [6.7, 4.39, 47.0], [1.91, 1.12, 46.95], [5.26, 1.05, 46.94], [1.05, 6.73, 46.72], [3.57, 0.26, 46.21], [5.09, 2.76, 45.78], [5.44, 5.95, 45.4], [6.65, 7.57, 45.33], [3.22, 3.24, 45.19], [1.02, 0.29, 45.21], [1.36, 3.69, 44.64], [2.97, 6.23, 44.37], [5.58, 8.43, 43.79], [6.34, 2.0, 43.7], [3.0, 8.74, 43.71], [4.65, 5.42, 43.65], [1.29, 5.42, 43.63], [3.73, 2.33, 43.5], [6.32, 4.59, 42.9], [1.21, 7.11, 42.56], [1.61, 1.49, 42.1], [2.71, 3.18, 42.0], [6.06, 7.65, 42.0], [3.8, 4.87, 41.9], [4.21, 8.19, 41.44], [5.8, 1.77, 41.11], [1.7, 4.01, 40.48], [2.45, 6.53, 40.36], [5.8, 4.3, 40.36], [0.77, 0.95, 40.35], [4.13, 0.94, 40.36], [6.56, 6.82, 40.24], [2.45, 0.12, 39.61], [4.05, 2.64, 39.27], [4.45, 5.96, 38.81], [5.54, 7.65, 38.71], [2.19, 3.18, 38.71], [6.64, 0.4, 38.61], [0.34, 3.72, 38.15], [1.93, 6.24, 37.82], [4.53, 8.48, 37.19], [5.29, 2.06, 37.07], [1.93, 8.76, 37.07], [3.61, 5.42, 37.06], [0.26, 5.41, 37.07], [2.69, 2.35, 36.95], [5.29, 4.59, 36.32], [0.18, 7.11, 35.98], [0.58, 1.49, 35.52], [1.68, 3.18, 35.42], [5.03, 7.65, 35.42], [2.77, 4.87, 35.32], [3.17, 8.19, 34.86], [4.77, 1.77, 34.53], [0.62, 3.92, 33.9], [1.4, 6.53, 33.7], [4.76, 4.35, 33.75], [6.45, 0.93, 33.82], [3.1, 0.95, 33.8], [5.5, 6.89, 33.58], [1.42, 0.09, 33.12], [3.06, 2.62, 32.66], [3.37, 6.13, 32.12], [4.45, 7.79, 32.11], [1.22, 3.2, 32.09], [5.68, 0.34, 32.11], [6.07, 3.78, 31.57], [0.96, 5.96, 30.98], [3.27, 8.72, 30.65], [4.58, 1.94, 30.6], [0.85, 8.34, 30.04], [2.69, 4.97, 30.48], [6.04, 5.13, 30.14], [1.9, 3.08, 30.18], [4.36, 4.22, 29.53], [5.8, 6.46, 28.55], [6.54, 1.03, 29.41], [4.31, 7.72, 29.27], [3.52, 11.95, 48.17], [4.68, 13.5, 48.48], [5.45, 17.22, 47.8], [0.24, 10.86, 47.62], [2.61, 13.11, 46.87], [3.56, 15.6, 47.07], [6.7, 13.33, 47.0], [1.91, 10.06, 46.95], [5.26, 9.99, 46.94], [1.05, 15.66, 46.72], [3.57, 9.19, 46.21], [5.09, 11.7, 45.78], [5.44, 14.89, 45.4], [6.65, 16.51, 45.33], [3.22, 12.18, 45.19], [1.02, 9.23, 45.21], [1.36, 12.63, 44.64], [2.97, 15.17, 44.37], [5.58, 17.37, 43.79], [6.34, 10.94, 43.7], [3.0, 17.68, 43.71], [4.65, 14.36, 43.65], [1.29, 14.35, 43.63], [3.73, 11.27, 43.5], [6.32, 13.53, 42.9], [1.21, 16.04, 42.56], [1.61, 10.43, 42.1], [2.71, 12.12, 42.0], [6.06, 16.59, 42.0], [3.8, 13.8, 41.9], [4.21, 17.13, 41.44], [5.8, 10.7, 41.11], [1.7, 12.94, 40.48], [2.45, 15.47, 40.36], [5.8, 13.23, 40.36], [0.77, 9.89, 40.35], [4.13, 9.88, 40.36], [6.56, 15.76, 40.24], [2.45, 9.06, 39.61], [4.05, 11.57, 39.27], [4.45, 14.9, 38.81], [5.54, 16.58, 38.71], [2.19, 12.12, 38.71], [6.64, 9.34, 38.61], [0.34, 12.66, 38.15], [1.93, 15.17, 37.82], [4.53, 17.41, 37.19], [5.29, 11.0, 37.07], [1.93, 17.7, 37.07], [3.61, 14.35, 37.06], [0.26, 14.35, 37.07], [2.69, 11.29, 36.95], [5.29, 13.53, 36.32], [0.18, 16.04, 35.98], [0.58, 10.43, 35.52], [1.68, 12.12, 35.42], [5.03, 16.59, 35.42], [2.77, 13.8, 35.32], [3.17, 17.13, 34.86], [4.77, 10.7, 34.53], [0.62, 12.8, 33.86], [1.37, 15.42, 33.88], [4.73, 13.2, 33.78], [6.46, 9.89, 33.76], [3.08, 9.88, 33.75], [5.47, 15.74, 33.65], [1.41, 9.05, 32.99], [2.98, 11.55, 32.58], [3.28, 15.09, 32.25], [4.48, 16.64, 32.15], [1.12, 12.09, 32.04], [5.66, 9.39, 32.0], [5.93, 12.54, 31.59], [0.8, 14.94, 31.43], [3.51, 17.52, 30.59], [4.3, 11.11, 30.41], [0.94, 17.39, 30.73], [2.49, 14.1, 30.72], [5.82, 14.25, 30.59], [1.72, 12.27, 29.97], [4.15, 13.56, 29.81], [5.81, 15.99, 29.63], [5.48, 9.34, 29.14], [4.24, 16.86, 28.88]], "relaxed_positions_A": [[3.13, 0.92, 7.52], [0.35, 5.81, 8.07], [4.96, 5.24, 8.46], [4.93, 7.51, 8.48], [2.76, 1.95, 8.67], [0.36, 7.99, 8.65], [2.53, 8.72, 8.9], [3.58, 3.39, 8.55], [3.18, 6.13, 9.49], [3.43, 1.19, 10.0], [5.62, 1.94, 9.54], [3.66, 7.71, 9.47], [1.22, 2.35, 9.15], [1.45, 4.76, 9.63], [5.94, 4.15, 10.01], [0.81, 6.86, 10.63], [4.19, 8.21, 10.91], [6.09, 1.83, 11.57], [1.71, 1.26, 11.72], [1.45, 3.86, 11.9], [0.59, 7.22, 12.18], [5.89, 4.04, 12.24], [3.84, 4.97, 12.35], [6.63, 8.68, 12.45], [3.36, 2.42, 12.8], [6.27, 6.15, 12.83], [4.2, 7.12, 12.92], [2.74, 3.92, 12.93], [1.94, 7.29, 13.13], [5.06, 0.92, 13.32], [0.65, 0.38, 13.53], [5.72, 2.97, 14.19], [2.37, 4.36, 14.44], [4.0, 6.96, 15.11], [1.71, 6.41, 15.32], [5.29, 0.04, 15.51], [6.09, 3.41, 15.7], [0.85, 0.22, 15.72], [2.91, 1.18, 15.81], [0.01, 4.91, 15.84], [6.7, 7.56, 16.34], [0.44, 2.36, 16.37], [2.5, 3.32, 16.46], [3.96, 0.13, 16.47], [4.77, 3.5, 16.67], [4.99, 6.06, 16.86], [2.7, 5.52, 17.07], [4.33, 8.11, 17.73], [4.33, 0.57, 17.98], [2.7, 3.16, 18.65], [4.99, 2.62, 18.85], [4.77, 5.18, 19.05], [3.96, 8.55, 19.24], [2.5, 5.36, 19.26], [0.44, 6.33, 19.34], [6.7, 1.12, 19.38], [0.01, 3.77, 19.88], [2.91, 7.5, 19.91], [0.85, 8.47, 20.0], [6.09, 5.27, 20.01], [5.29, 8.64, 20.21], [1.71, 2.27, 20.4], [4.0, 1.73, 20.61], [2.37, 4.32, 21.27], [5.72, 5.71, 21.52], [0.65, 8.31, 22.19], [5.06, 7.76, 22.39], [1.94, 1.39, 22.59], [2.73, 4.74, 22.79], [4.18, 1.52, 22.81], [6.24, 2.48, 22.92], [3.38, 6.23, 22.95], [3.39, 8.92, 23.41], [3.77, 3.66, 23.44], [5.84, 4.66, 23.48], [0.63, 1.49, 23.62], [1.39, 4.85, 23.72], [1.67, 7.45, 23.95], [6.09, 6.9, 24.1], [3.87, 0.21, 25.07], [1.0, 1.94, 25.11], [5.98, 4.6, 25.63], [1.56, 4.01, 25.92], [1.33, 6.51, 26.16], [3.88, 1.02, 26.47], [5.76, 6.76, 26.22], [3.66, 7.75, 26.3], [3.12, 2.45, 26.62], [3.47, 5.21, 26.73], [6.24, 8.9, 26.6], [0.76, 1.25, 27.57], [2.72, 6.62, 27.0], [5.36, 1.4, 26.93], [5.03, 3.65, 27.32], [0.47, 3.4, 27.64], [2.48, 6.88, 28.59], [6.48, 9.86, 7.52], [3.7, 14.74, 8.07], [1.61, 14.17, 8.46], [1.58, 16.45, 8.48], [6.11, 10.89, 8.67], [3.71, 16.93, 8.65], [5.88, 17.66, 8.9], [0.23, 12.32, 8.55], [6.53, 15.07, 9.49], [0.08, 10.12, 10.0], [2.27, 10.87, 9.54], [0.31, 16.64, 9.47], [4.58, 11.28, 9.15], [4.8, 13.7, 9.63], [2.59, 13.08, 10.01], [4.16, 15.8, 10.63], [0.84, 17.15, 10.91], [2.74, 10.77, 11.57], [5.07, 10.2, 11.72], [4.8, 12.8, 11.9], [3.94, 16.16, 12.18], [2.54, 12.97, 12.24], [0.49, 13.9, 12.35], [3.28, 17.62, 12.45], [0.01, 11.36, 12.8], [2.91, 15.09, 12.83], [0.85, 16.05, 12.92], [6.09, 12.86, 12.93], [5.29, 16.23, 13.13], [1.71, 9.86, 13.32], [4.0, 9.31, 13.53], [2.37, 11.91, 14.19], [5.72, 13.3, 14.44], [0.65, 15.89, 15.11], [5.06, 15.35, 15.32], [1.94, 8.98, 15.51], [2.74, 12.34, 15.7], [4.2, 9.15, 15.72], [6.27, 10.12, 15.81], [3.36, 13.85, 15.84], [3.34, 16.5, 16.34], [3.79, 11.29, 16.37], [5.86, 12.26, 16.46], [0.61, 9.07, 16.47], [1.41, 12.44, 16.67], [1.64, 15.0, 16.86], [6.06, 14.46, 17.07], [0.98, 17.05, 17.73], [0.98, 9.51, 17.98], [6.06, 12.1, 18.65], [1.64, 11.56, 18.85], [1.41, 14.12, 19.05], [0.61, 17.49, 19.24], [5.86, 14.3, 19.26], [3.79, 15.26, 19.34], [3.34, 10.05, 19.38], [3.36, 12.71, 19.88], [6.27, 16.44, 19.91], [4.2, 17.4, 20.0], [2.74, 14.21, 20.01], [1.94, 17.58, 20.21], [5.06, 11.21, 20.4], [0.65, 10.66, 20.61], [5.72, 13.26, 21.27], [2.37, 14.65, 21.52], [4.0, 17.24, 22.19], [1.71, 16.7, 22.39], [5.29, 10.33, 22.59], [6.09, 13.7, 22.77], [0.85, 10.53, 22.79], [2.91, 11.49, 22.91], [6.68, 15.22, 22.75], [6.69, 17.85, 23.53], [0.45, 12.69, 23.46], [2.51, 13.61, 23.64], [3.97, 10.44, 23.56], [4.73, 13.76, 23.7], [5.07, 16.28, 23.88], [2.72, 15.78, 24.13], [1.24, 9.57, 24.8], [4.36, 10.92, 25.06], [2.82, 13.75, 26.01], [5.14, 12.9, 26.04], [6.15, 15.03, 25.47], [0.73, 9.95, 26.29], [2.65, 15.96, 26.24], [0.75, 16.61, 27.19], [0.18, 11.51, 26.38], [0.07, 14.0, 27.68], [3.03, 0.08, 27.6], [4.23, 9.83, 27.03], [6.37, 15.43, 27.03], [1.94, 10.02, 27.41], [1.86, 12.43, 27.66], [4.03, 11.86, 27.69], [4.78, 15.95, 27.21], [3.51, 3.02, 48.15], [4.68, 4.57, 48.46], [5.44, 8.29, 47.78], [0.23, 1.93, 47.6], [2.6, 4.19, 46.84], [3.56, 6.67, 47.04], [6.7, 4.4, 46.97], [1.91, 1.14, 46.93], [5.26, 1.06, 46.92], [1.05, 6.74, 46.69], [3.57, 0.27, 46.19], [5.09, 2.77, 45.76], [5.44, 5.96, 45.38], [6.65, 7.58, 45.31], [3.22, 3.25, 45.17], [1.01, 0.31, 45.19], [1.35, 3.71, 44.62], [2.97, 6.24, 44.35], [5.58, 8.44, 43.77], [6.34, 2.01, 43.68], [2.99, 8.75, 43.69], [4.64, 5.43, 43.63], [1.28, 5.43, 43.61], [3.73, 2.35, 43.47], [6.31, 4.6, 42.87], [1.21, 7.12, 42.53], [1.61, 1.5, 42.08], [2.7, 3.19, 41.98], [6.06, 7.66, 41.98], [3.8, 4.88, 41.88], [4.2, 8.2, 41.42], [5.8, 1.78, 41.09], [1.69, 4.02, 40.45], [2.45, 6.54, 40.34], [5.8, 4.31, 40.33], [0.77, 0.96, 40.33], [4.12, 0.96, 40.33], [6.55, 6.84, 40.22], [2.45, 0.14, 39.58], [4.04, 2.65, 39.24], [4.44, 5.97, 38.79], [5.54, 7.66, 38.69], [2.19, 3.2, 38.69], [6.64, 0.41, 38.59], [0.33, 3.73, 38.13], [1.93, 6.25, 37.8], [4.53, 8.49, 37.16], [5.28, 2.07, 37.05], [1.93, 8.78, 37.04], [3.6, 5.43, 37.04], [0.25, 5.43, 37.04], [2.68, 2.37, 36.93], [5.28, 4.6, 36.29], [0.18, 7.12, 35.95], [0.57, 1.5, 35.5], [1.67, 3.19, 35.4], [5.02, 7.66, 35.4], [2.77, 4.88, 35.3], [3.17, 8.2, 34.84], [4.76, 1.78, 34.51], [0.62, 3.93, 33.88], [1.41, 6.55, 33.68], [4.75, 4.36, 33.73], [6.45, 0.95, 33.8], [3.1, 0.96, 33.78], [5.5, 6.88, 33.59], [1.42, 0.11, 33.1], [3.06, 2.63, 32.65], [3.39, 6.1, 32.08], [4.45, 7.77, 32.11], [1.23, 3.23, 32.09], [5.69, 0.35, 32.09], [6.07, 3.79, 31.57], [0.95, 5.97, 30.92], [3.27, 8.69, 30.66], [4.59, 1.95, 30.59], [0.87, 8.35, 29.97], [2.66, 4.97, 30.4], [6.02, 5.14, 30.13], [1.87, 3.07, 30.19], [4.34, 4.22, 29.51], [5.81, 6.46, 28.55], [6.56, 1.04, 29.42], [4.33, 7.72, 29.28], [3.51, 11.96, 48.15], [4.68, 13.51, 48.46], [5.44, 17.23, 47.78], [0.23, 10.87, 47.6], [2.6, 13.12, 46.84], [3.56, 15.61, 47.04], [6.7, 13.34, 46.97], [1.91, 10.07, 46.93], [5.26, 10.0, 46.92], [1.05, 15.68, 46.69], [3.57, 9.21, 46.19], [5.09, 11.71, 45.76], [5.44, 14.9, 45.38], [6.65, 16.52, 45.31], [3.22, 12.19, 45.17], [1.01, 9.24, 45.19], [1.35, 12.64, 44.62], [2.97, 15.18, 44.35], [5.58, 17.38, 43.77], [6.34, 10.95, 43.68], [2.99, 17.69, 43.69], [4.64, 14.37, 43.63], [1.28, 14.37, 43.61], [3.73, 11.28, 43.47], [6.31, 13.54, 42.87], [1.21, 16.06, 42.53], [1.61, 10.44, 42.08], [2.7, 12.13, 41.98], [6.06, 16.6, 41.98], [3.8, 13.82, 41.88], [4.2, 17.14, 41.42], [5.8, 10.72, 41.09], [1.69, 12.96, 40.45], [2.45, 15.48, 40.34], [5.8, 13.25, 40.33], [0.77, 9.9, 40.33], [4.12, 9.89, 40.33], [6.55, 15.77, 40.22], [2.45, 9.07, 39.58], [4.04, 11.59, 39.24], [4.44, 14.91, 38.79], [5.54, 16.6, 38.69], [2.19, 12.13, 38.69], [6.64, 9.35, 38.59], [0.33, 12.67, 38.13], [1.93, 15.19, 37.8], [4.53, 17.43, 37.16], [5.28, 11.01, 37.05], [1.93, 17.71, 37.04], [3.6, 14.37, 37.04], [0.25, 14.36, 37.04], [2.68, 11.3, 36.93], [5.28, 13.54, 36.29], [0.18, 16.06, 35.95], [0.57, 10.44, 35.5], [1.67, 12.13, 35.4], [5.02, 16.6, 35.4], [2.77, 13.82, 35.3], [3.17, 17.14, 34.84], [4.76, 10.72, 34.51], [0.63, 12.82, 33.85], [1.38, 15.43, 33.86], [4.74, 13.21, 33.76], [6.45, 9.9, 33.74], [3.08, 9.9, 33.74], [5.48, 15.76, 33.64], [1.41, 9.07, 32.98], [2.99, 11.57, 32.58], [3.3, 15.11, 32.24], [4.49, 16.66, 32.15], [1.13, 12.11, 32.03], [5.64, 9.39, 32.01], [5.95, 12.54, 31.56], [0.82, 14.93, 31.42], [3.52, 17.54, 30.6], [4.3, 11.1, 30.42], [0.96, 17.39, 30.73], [2.52, 14.11, 30.7], [5.84, 14.26, 30.58], [1.74, 12.28, 29.98], [4.17, 13.57, 29.8], [5.82, 16.01, 29.68], [5.47, 9.35, 29.13], [4.26, 16.85, 28.88]], "largest_force_eV_per_A": 0.059}, "notes_on_the_results": {"warnings": ["The slab of SrAu₂O₄ carries a field, by which its levels are put 0.24 eV lower at the interface than in its middle. The values are less sure for that.", "Alone, the slab of SrAu₂O₄ has states deep in its gap, as a face that isn't fully reconstructed does. Its bare levels, the dipole and the work may therefore be far from a real surface's, and so may the line-up where the crystals hardly bond.", "The joined cell has next to no gap in r²SCAN, so the offsets depend on how the states there are filled.", "The joined cell has rearranged, moving an atom of O in Y₂SiO₅ by 1.7 Å and an atom of O in SrAu₂O₄ by 1.4 Å, and another search could end elsewhere.", "Alone, the slab of SrAu₂O₄ has rearranged, moving an atom of O by 1.3 Å, much as in the joined cell. Its bare levels are that slab's, and the work is measured against it."]}, "run_times": ["structure search with the learned potential PET-MAD and D3 (360 atoms): 1,740 s on 16 vCPUs (AMD EPYC).", "r²SCAN+rVV10 potentials and edges of a bulk crystal in our DFT code, 2 runs (14 to 32 atoms): 7 to 22 s each on 16 vCPUs (AMD EPYC, Intel Xeon).", "HSE06 band edges of a bulk crystal in our DFT code (32 atoms): 7 s on 60 vCPUs (AMD EPYC).", "HSE06 band edges of a bulk crystal in our DFT code (14 atoms): 14 s on 16 vCPUs (AMD EPYC).", "r²SCAN+rVV10 relaxation of a slab in our DFT code (360 atoms): 2,971 s on 60 vCPUs (Intel Xeon).", "r²SCAN+rVV10 single point of a slab in our DFT code (360 atoms): 440 s on 60 vCPUs (Intel Xeon).", "r²SCAN+rVV10 relaxation of a slab in our DFT code, 2 runs (168 to 192 atoms): 677 to 757 s each on 16 vCPUs (Intel Xeon).", "r²SCAN+rVV10 single point of a slab in our DFT code, 2 runs (168 to 192 atoms): 183 to 397 s each on 16 vCPUs (Intel Xeon)."]}